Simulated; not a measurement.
{"series": "Adsorption of F on monoclinic HfO₂(001)", "what_changes": "how the surface is ended", "about": "These values are gathered from the members' own records, and the series may have further members that aren't given here. A pair of members is compared in the methods that have both. The methods disagree on it if two put it in opposite orders, each by more than any stated margin, and it's otherwise too close to tell if one is within that margin. Signs are counted likewise. A percentage is null where the mean size is within the margin. Agreement between methods doesn't show that they're right.", "quantities": [{"quantity": "adsorption energy, in eV", "methods_and_checks": ["Plane-wave PAW DFT, with one adsorbate in a periodic slab's cell. A learned potential proposed the poses, r²SCAN+rVV10 relaxed the best, and the other functionals took its lowest structure, which they relaxed again on metals and left as it was elsewhere, so another form may be lower in them. Each value is for the lowest structure found in which the adsorbate stays whole, counted from the clean slab and the free adsorbate, and is negative for binding. A member that reacted in every start, or in effect in its lowest structure, is missing. Reactions weren't searched for and no barrier was calculated, so a member with no remark on a lower product may be only metastable too. Members can also differ in their cell, as each one's coverage shows, and unlike surfaces in their slab's thickness and in how fully they're ended."], "members": [{"member": "bare monoclinic HfO₂(001)", "note": "0.9 per nm²; F bonded to the surface's Hf at 2.02 Å, with 1 Hf–O bond of the slab opened; counted from a metastable form of the clean slab; its class is unchecked against measurements", "r²SCAN+rVV10": -3.87, "rev-vdW-DF2": -3.7, "RPBE-D3": -3.27, "HSE06-D3": -3.63, "ωB97M-V": -3.61}, {"member": "fluorinated monoclinic HfO₂(001), with 7.6 bridging F per nm²", "note": "0.9 per nm²; F bonded to the surface's Hf at 1.92 Å; counted from a metastable form of the clean slab; its class is unchecked against measurements", "r²SCAN+rVV10": -2.31, "rev-vdW-DF2": -2.34, "RPBE-D3": -2.04, "HSE06-D3": -2.0, "ωB97M-V": -2.08}, {"member": "aminated monoclinic HfO₂(001), with 3.8 bridging NH₂ and 3.8 bridging OH per nm²", "note": "0.9 per nm²; F bonded to the surface's Hf at 2.13 Å, with 1 Hf–N bond of the slab opened; counted from a metastable form of the clean slab; its class is unchecked against measurements", "r²SCAN+rVV10": -3.31, "rev-vdW-DF2": -3.33, "RPBE-D3": -2.95, "HSE06-D3": -2.9, "ωB97M-V": -3.01}, {"member": "hydroxylated monoclinic HfO₂(001), with 7.6 bridging OH per nm²", "note": "0.9 per nm²; F bonded to the surface's Hf at 2.10 Å, with 2 Hf–O bonds of the slab opened; its class is unchecked against measurements", "r²SCAN+rVV10": -2.74, "rev-vdW-DF2": -2.87, "RPBE-D3": -2.51, "HSE06-D3": -2.32, "ωB97M-V": -2.31}], "agreement": {"margin": 0.05, "all methods": {"on_each_member's_sign": {"agree": 4, "disagree": 0}, "on_each_pair's_order": {"agree": 6, "disagree": 0}}, "rev-vdW-DF2 against r²SCAN+rVV10": {"on_each_member's_sign": {"agree": 4, "disagree": 0}, "on_each_pair's_order": {"agree": 6, "disagree": 0}, "mean_difference": -0.0025, "mean_absolute_difference_as_percent_of_the_mean_size": 2.9, "mean_absolute_difference_in_changes_between_members_as_percent_of_their_mean_size": 17.3}, "RPBE-D3 against r²SCAN+rVV10": {"on_each_member's_sign": {"agree": 4, "disagree": 0}, "on_each_pair's_order": {"agree": 6, "disagree": 0}, "mean_difference": 0.365, "mean_absolute_difference_as_percent_of_the_mean_size": 11.9, "mean_absolute_difference_in_changes_between_members_as_percent_of_their_mean_size": 22.9}, "HSE06-D3 against r²SCAN+rVV10": {"on_each_member's_sign": {"agree": 4, "disagree": 0}, "on_each_pair's_order": {"agree": 6, "disagree": 0}, "mean_difference": 0.345, "mean_absolute_difference_as_percent_of_the_mean_size": 11.3, "mean_absolute_difference_in_changes_between_members_as_percent_of_their_mean_size": 12.2}, "ωB97M-V against r²SCAN+rVV10": {"on_each_member's_sign": {"agree": 4, "disagree": 0}, "on_each_pair's_order": {"agree": 6, "disagree": 0}, "mean_difference": 0.305, "mean_absolute_difference_as_percent_of_the_mean_size": 10.0, "mean_absolute_difference_in_changes_between_members_as_percent_of_their_mean_size": 12.2}}}]}